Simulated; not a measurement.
{"property": "segregation of a dopant, solute or vacancy to a planar fault", "host": "TiN", "host_structure": "rock-salt", "fault": "coherent twin boundary through the cations on (1 1 1)", "guest": "F on a site of N", "series": ["Guests on sites of N at the coherent twin boundary through the cations on (1 1 1) in rock-salt TiN"], "definition": "A segregation energy is that of the cell with the guest at a site, less that with it at the reference, 8.6 Å from the fault's middle. A negative one means that the fault binds the guest. The crystal is mirrored across the boundary.", "method": "r²SCAN, with plane waves and PAW, in a fixed periodic cell of 252 sites, in which the faults lie 17 Å apart and the guest 9.0 Å from its images. The learned potential PET-MAD, which knows no charge, relaxed 12 starts, with the guest or its neighbours pushed off each site. r²SCAN relaxed every atom, from each ideal site, keeping each start's symmetry. The plane waves faded out smoothly about a cutoff of 570 eV, with Gaussian smearing of 0.2 eV, and energies are taken to zero width. It was relaxed on 3×3×1 k-points, and its energy is on 8×8×2. The DFT code's search for lower electronic states ran on each final structure, on the coarser mesh, and included magnetic ones. PBEsol and RPBE repeated the main sites as single points on r²SCAN's structures, at 510 and 510 eV. The structures were scaled by 0.993 for PBEsol and 1.010 for RPBE, which brings the pure host to that functional's own volume. There is no spin–orbit coupling, and no vibration or temperature. Neighbours are listed out to 2.58 Å, or to 1.22 times the nearest one's distance if that is more.", "known_errors": "These segregation energies haven't been checked against measurements. Wider or longer cells, or denser k-meshes, moved the energies of ten substitutional solutes in nonmagnetic elemental metals by 0.005 eV (5%) on average, and at most by 0.02. Larger cells weren't tried in compounds. A search with three times the starts and no symmetry changed one of 13 cases drawn at random, none of them an interstitial, by over 0.01 eV. That was Ni in TiN, by 0.06, which can leave its site in several directions. A metal's expansion is an estimate, corrected by the finer mesh's stress and a guessed stiffness, and can differ by 0.05 Å from its relaxed structure's.", "doubts": ["Some of these results are doubtful; see the notes after them."], "segregation_energy_on_the_site_nearest_the_fault's_middle_eV": {"r2SCAN": -0.053, "PBEsol": -0.002, "RPBE": 0.002}, "agreement": "A method is within 0.01 of zero, so the sign is unsure. They span 0.055, or 289% of their mean size.", "sites": [{"height_ang": -1.29, "segregation_energy_eV": {"r2SCAN": -0.053, "PBEsol": -0.002, "RPBE": 0.002}, "r2SCAN": {"without_the_guest": {"neighbours_ang": "3 Ti at 2.096, 3 Ti at 2.159", "bader_charge_e": -1.8}, "neighbours_ang": "3 Ti at 2.238, 3 Ti at 2.375, 1 N at 2.590", "move_off_the_site_ang": 0.11, "bader_charge_e": -0.89, "segregation_on_the_coarser_mesh_eV": -0.133}}, {"height_ang": -3.7, "segregation_energy_eV": {"r2SCAN": -0.041, "PBEsol": -0.005, "RPBE": -0.033}, "r2SCAN": {"without_the_guest": {"neighbours_ang": "3 Ti at 2.116, 3 Ti at 2.126", "bader_charge_e": -1.82}, "neighbours_ang": "6 Ti at 2.314", "move_off_the_site_ang": 0.0, "bader_charge_e": -0.9, "segregation_on_the_coarser_mesh_eV": -0.109}}, {"height_ang": -6.16, "segregation_energy_eV": {"r2SCAN": 0.145}, "r2SCAN": {"without_the_guest": {"neighbours_ang": "6 Ti at 2.112", "bader_charge_e": -1.84}, "neighbours_ang": "6 Ti at 2.308", "move_off_the_site_ang": 0.0, "bader_charge_e": -0.91, "segregation_on_the_coarser_mesh_eV": 0.058}}, {"height_ang": -8.6, "role": "the reference", "stands_at_eV": 0.0, "r2SCAN": {"without_the_guest": {"neighbours_ang": "6 Ti at 2.120", "bader_charge_e": -1.83}, "neighbours_ang": "6 Ti at 2.310", "move_off_the_site_ang": 0.0, "bader_charge_e": -0.9}}], "change_in_the_fault's_energy_for_each_percent_of_those_sites_mJ_per_m2": {"about": "It's an estimate for dilute guests spread at random, with no segregation. One part sums the energies on the 4 atomic planes of N nearest the fault, and is uncertain by about 12.0, from the reference alone. The other is from the fault's own stress, as each per cent changes the lattice by +0.075%, taken as alike along all axes.", "r2SCAN": 1.0, "its_parts": {"from_the_sites": -3.9, "from_the_lattice": 4.9}}, "relaxation_volume_at_the_reference_from_the_cell's_pressure_r2SCAN_ang3": 4.3, "clean_fault_r2SCAN": {"energy_mJ_per_m2": 437, "expansion_along_the_normal_ang": 0.09, "volume_for_each_site_ang3": 9.53}, "perfect_crystal_r2SCAN": {"space_group": "Fm-3m (225)", "unstrained_cell_to_which_the_indices_refer": {"a_ang": 4.232, "b_ang": 4.232, "c_ang": 4.232, "alpha": 90.0, "beta": 90.0, "gamma": 90.0}, "bulk_modulus_at_fixed_shape_and_sites_GPa": 296}, "structures_r2SCAN": {"about": "The atoms are those nearest the guest, in Å from it, with z along the fault's normal.", "cell_ang": [[8.978, 0.0, 0.0], [-4.489, 7.775, 0.0], [0.0, 0.0, 34.388]], "at_a_height_of_-1.29_ang": ["F 0.000 0.000 0.000", "Ti 1.635 -0.944 -1.202", "Ti 0.000 1.887 -1.202", "Ti -1.635 -0.944 -1.202", "Ti 1.586 0.916 1.512", "Ti 0.000 -1.831 1.512", "Ti -1.586 0.916 1.512", "N 0.000 0.000 2.590", "N 1.492 0.861 -2.290", "N 0.000 -1.723 -2.290", "N -1.492 0.861 -2.290", "N 1.476 2.567 0.123", "N -1.485 -2.562 0.123", "N 2.961 -0.005 0.123", "N 1.485 -2.562 0.123", "N -2.961 -0.005 0.123", "N -1.476 2.567 0.123", "Ti 0.000 0.000 -3.523", "Ti 2.978 1.720 -1.070", "Ti 0.000 -3.439 -1.070", "Ti -2.978 1.720 -1.070", "Ti 2.990 -1.726 1.409", "Ti 0.000 3.453 1.409", "Ti -2.990 -1.726 1.409"], "at_the_reference": ["F 0.000 0.000 0.000", "Ti 1.629 0.941 1.340", "Ti 0.000 -1.881 1.340", "Ti 1.629 -0.941 -1.340", "Ti -1.629 0.941 1.340", "Ti 0.000 1.881 -1.340", "Ti -1.629 -0.941 -1.340", "N 1.480 2.563 0.000", "N -1.480 -2.563 0.000", "N 2.960 0.000 0.000", "N 1.480 -2.563 0.000", "N -2.960 0.000 0.000", "N -1.480 2.563 0.000", "N 1.486 0.858 -2.427", "N 1.486 -0.858 2.427", "N 0.000 -1.716 -2.427", "N 0.000 1.716 2.427", "N -1.486 0.858 -2.427", "N -1.486 -0.858 2.427", "Ti 0.000 0.000 3.643", "Ti 0.000 0.000 -3.643", "Ti 2.983 1.722 -1.225", "Ti 0.000 -3.444 -1.225", "Ti -2.983 1.722 -1.225", "Ti 2.983 -1.722 1.225", "Ti 0.000 3.444 1.225", "Ti -2.983 -1.722 1.225"]}, "notes_on_the_results": {"doubts": ["The two farthest sites differ by 0.145 eV, or 274% of the largest energy near the fault, so the reference is that uncertain."]}, "run_times": ["r²SCAN relaxation of the perfect crystal, in the DFT code (2 atoms): 21 s on 8 vCPUs (AMD EPYC).", "a search of a boundary's structures on the learned potential PET-MAD (28 atoms): 35 s on 16 vCPUs (Intel Xeon).", "r²SCAN relaxation of a fault, with single points of it and of the perfect crystal, in the DFT code (28 atoms): 541 s on 16 vCPUs (AMD EPYC).", "a search of a guest's sites and forms on the learned potential PET-MAD (252 atoms): 106 s on 16 vCPUs (AMD EPYC).", "r²SCAN runs of the wide cell without a guest, in the DFT code, 2 runs (252 atoms): 420 to 843 s each on 16 vCPUs (AMD EPYC).", "r²SCAN relaxation and single point of a guest at one site, in the DFT code, 4 runs (252 atoms): 1,103 to 2,896 s each on 32 vCPUs (Intel Xeon).", "PBEsol search for the perfect crystal's volume, in the DFT code (2 atoms): 8 s on 8 vCPUs (AMD EPYC).", "PBEsol single points on r²SCAN's structures, in the DFT code, 3 runs (252 atoms): 959 to 1,630 s each on 16 vCPUs (AMD EPYC, Intel Xeon).", "RPBE search for the perfect crystal's volume, in the DFT code (2 atoms): 6 s on 8 vCPUs (AMD EPYC).", "RPBE single points on r²SCAN's structures, in the DFT code, 3 runs (252 atoms): 883 to 2,339 s each on 16 vCPUs (Intel Xeon)."]}